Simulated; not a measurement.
{"property": "nucleation of a metal on a surface: a small cluster, flat against heaped", "metal": "Mn", "atoms": 6, "substrate": "graphene", "series": ["Mn clusters on graphene, by the number of atoms", "Clusters of 6 atoms on graphene, by the metal", "Clusters of 6 Mn atoms, by the substrate"], "slab": "It's one free-standing layer. Its cell has 50 atoms.", "method": "Plane-wave PAW DFT, with a dipole correction, a 4×4 k-mesh and 0.05 eV of Gaussian smearing, from which the energies are extrapolated to none. r²SCAN+rVV10 (cutoff 510 eV) chose the structures. PBEsol (420 eV) and rev-vdW-DF2 (420 eV) relaxed those again wherever they give a value, with no wider search. Each of these has its own lattice constant. In the DFT code each final energy had a search for lower electronic states with collinear spins, which doesn't try every magnetic order. There is no spin–orbit, zero-point or thermal term, and no vibrations were calculated. The free atom is in each method's lowest state, which needn't be the real atom's.", "search": "The learned potentials PET-MAD-S v1.6.0 and PET-OMat-S v1.0.0 (with D3) and a third one relaxed 490 random, grown and altered starts, and any that split or came within 4.3 Å of its periodic image was dropped. r²SCAN+rVV10 at 450 eV on a 2×2 k-mesh shifted off Γ began to relax 20 of their low structures, and went on with 11, of which 7 had the full settings. A potential also chose some of the relaxations' steps, but every structure here ends on DFT's own forces (at most 0.06 eV/Å, or 0.08 in the other relaxed methods).", "definitions": "A cluster is heaped if an atom sits on top of others, or stands over 1.2 Å above one and clearly further from the slab, so an upright one counts. Any other is called flat, and can be tilted, puckered or even three-dimensional. Either may be a saddle. One under which a bond of the slab has parted counts apart, as reacted. Reactions, alloying and defects weren't searched for. But for their difference, the energies are of the lower of flat and heaped, and a positive binding is a gain.", "known_errors": "This method missed our own marks against measurements. In r²SCAN+rVV10, dimers' binding on metals had a median error of 47% (0.09 eV; always guessing the measured median gives 34%), too strong in 6 of 14, with the right sign in 10 of 11 changes over 0.1 eV. Lone atoms' binding, nearly all on metals, had a median error of 26% (0.53 eV; always guessing the measured median gives 15%), too strong in 21 of 26, with the right sign in 48 of 62 changes over 0.1 eV. Whether the flat cluster of six is the lower gave the observed wetting in 50 of 59 pairs, and wrongly said 'wets' in 9 and 'does not wet' in 0, while guessing that metals alone are wetted gets 50. No nitride, silica or passivated face was among these. A search of twice the effort from another seed, on 25 random pairs of this sort, ended over 0.1 eV lower for 8 of 129 structures and as much higher for 1 (by at most 1.2 eV, or 11% of that one's binding against free atoms). It found 6 forms that the first hadn't, and missed 3. With a denser mesh (and a metal one layer thicker) or a wider sheet, the binding per atom of 12 clusters of four against free atoms moved by at most 0.09 eV (2%). Heaped less flat moved by at most 0.11 eV (10% of its mean size), but for one case whose new search missed the lowest heap, by 2.0 eV.", "energies_eV": {"heaped less flat, for the whole cluster (positive if flat is lower)": {"r²SCAN+rVV10": -2.01}, "binding per atom, against lone adatoms": {"r²SCAN+rVV10": 1.24, "PBEsol": 1.77, "rev-vdW-DF2": 1.62}, "binding of the last atom, against a lone adatom": {"r²SCAN+rVV10": 2.16, "PBEsol": 2.68, "rev-vdW-DF2": 2.66}, "binding per atom, against free atoms": {"r²SCAN+rVV10": 1.65, "PBEsol": 2.25, "rev-vdW-DF2": 1.81}, "binding against two clusters, of 4 and 2 atoms": {"r²SCAN+rVV10": 3.18, "PBEsol": 3.58, "rev-vdW-DF2": 3.3}, "binding against two clusters, of 3 and 3 atoms": {"r²SCAN+rVV10": 2.97, "PBEsol": 3.29, "rev-vdW-DF2": 3.41}}, "agreement_on_the_sign": {"binding per atom, against lone adatoms": "all 3 methods agree"}, "changes_of_form": ["In PBEsol the flat cluster became heaped.", "In rev-vdW-DF2 the flat cluster became heaped.", "Of the flat structures that r²SCAN+rVV10 followed, 8 became heaped. So the one that is given may be barely stable, or a saddle."], "structures_in_r²SCAN+rVV10": {"surface_cell_ang": [[12.27, 0.0], [6.14, 10.63]], "flat": {"shape": "planar", "raised_atoms": 0, "distances_between_neighbours_ang": [2.39, 2.4, 2.5, 2.51, 2.54, 2.79, 2.87, 2.89, 2.92, 3.05], "each_atom's_nearest_in_the_slab_ang": ["C 2.57, C 2.80", "C 2.16", "C 2.57, C 2.76, C 2.89", "C 2.34, C 2.38, C 2.43, C 2.46, C 2.47, C 2.51", "C 2.38, C 2.54, C 2.62", "C 2.41, C 2.56"], "heights_over_the_clean_slab's_highest_atom_but_H_ang": [2.55, 2.18, 2.48, 1.93, 2.32, 2.28], "largest_move_of_a_slab_atom_but_H_ang": 0.1, "bader_charge_e": 1.9, "atoms'_Hirshfeld_moments_muB": [-4.7, 2.8, -4.7, 4.1, 4.6, 4.5], "moment_of_the_cell_muB": 6.0, "work_function_eV": 3.5, "binding_within_the_cluster_lifted_off_and_frozen_eV": 6.31, "binding_of_that_frozen_cluster_to_the_slab_eV": 1.59, "distance_to_its_periodic_image_ang": 7.7, "atoms_from_its_middle_ang": ["Mn -2.45 -0.13 0.26", "Mn -0.09 -0.03 -0.11", "Mn -0.41 -2.39 0.19", "Mn 2.10 -1.30 -0.36", "Mn -0.98 2.31 0.03", "Mn 1.84 1.55 -0.01"], "nearest_slab_atoms_ang": ["C -0.30 -0.05 -2.26", "C 0.94 -0.76 -2.32", "C 2.18 -0.04 -2.37", "C -1.53 2.09 -2.28", "C 2.18 1.39 -2.39", "C 3.41 -0.75 -2.33", "C 3.40 -2.17 -2.25", "C 0.94 -2.19 -2.36", "C 2.17 -2.89 -2.30", "C -0.29 1.37 -2.23", "C 0.95 2.09 -2.34", "C -0.29 -2.90 -2.32", "C -2.75 -0.05 -2.29", "C -1.52 3.50 -2.24", "C -1.53 -0.77 -2.31", "C -1.53 -2.18 -2.32", "C 3.41 2.09 -2.36", "C -2.76 1.38 -2.30", "C -3.98 -0.76 -2.27", "C -0.28 4.21 -2.24", "C 0.95 3.51 -2.31", "C -0.29 -4.31 -2.31"]}, "heaped": {"shape": "three-dimensional", "raised_atoms": 3, "distances_between_neighbours_ang": [2.59, 2.59, 2.59, 2.59, 2.59, 2.6, 2.68, 2.68, 2.69, 2.74, 2.74, 2.74], "each_atom's_nearest_in_the_slab_ang": ["C 3.97", "C 2.31, C 2.32, C 2.33, C 2.39, C 2.40, C 2.48", "C 2.31, C 2.33, C 2.33, C 2.40, C 2.41, C 2.49", "C 3.93", "C 2.31, C 2.33, C 2.34, C 2.41, C 2.41, C 2.50", "C 3.94"], "heights_over_the_clean_slab's_highest_atom_but_H_ang": [3.96, 1.87, 1.88, 3.93, 1.89, 3.94], "largest_move_of_a_slab_atom_but_H_ang": 0.06, "bader_charge_e": 1.48, "atoms'_Hirshfeld_moments_muB": [4.7, -3.7, -3.7, 4.7, -3.7, 4.7], "moment_of_the_cell_muB": 3.2, "work_function_eV": 3.14, "binding_within_the_cluster_lifted_off_and_frozen_eV": 7.59, "binding_of_that_frozen_cluster_to_the_slab_eV": 2.32, "distance_to_its_periodic_image_ang": 9.5, "atoms_from_its_middle_ang": ["Mn 1.36 0.78 1.05", "Mn -1.34 -0.76 -1.04", "Mn 1.35 -0.77 -1.03", "Mn -0.01 -1.59 1.02", "Mn 0.01 1.55 -1.02", "Mn -1.38 0.79 1.03"], "nearest_slab_atoms_ang": ["C -2.46 -1.43 -2.94", "C 0.00 2.85 -2.94", "C 2.47 -1.43 -2.94", "C -2.47 0.00 -2.91", "C -1.24 -2.14 -2.91", "C 2.48 0.00 -2.92", "C 1.24 2.14 -2.91", "C 1.24 -2.14 -2.91", "C -1.23 2.14 -2.91", "C -1.23 0.71 -2.91", "C 0.00 -1.43 -2.91", "C 1.24 0.71 -2.91", "C 0.00 0.00 -2.98", "C 0.00 4.27 -2.93", "C -3.69 -2.14 -2.93", "C 3.70 -2.14 -2.93", "C -3.69 0.71 -2.90", "C 2.47 2.84 -2.90", "C 3.70 0.71 -2.90", "C -1.23 -3.56 -2.90", "C 1.24 -3.56 -2.90", "C -2.46 2.84 -2.90"]}}, "lone_adatom": {"binding_against_the_free_atom_eV": {"r²SCAN+rVV10": 0.41, "PBEsol": 0.48, "rev-vdW-DF2": 0.2}, "in_r²SCAN+rVV10": {"each_atom's_nearest_in_the_slab_ang": ["C 2.49, C 2.50, C 2.50, C 2.50, C 2.50, C 2.51"], "heights_over_the_clean_slab's_highest_atom_but_H_ang": [2.04], "largest_move_of_a_slab_atom_but_H_ang": 0.02, "bader_charge_e": 0.65, "atoms'_Hirshfeld_moments_muB": [5.5], "moment_of_the_cell_muB": 5.8, "work_function_eV": 3.48}}, "free_atom's_unpaired_electrons": {"r²SCAN+rVV10": 5.0, "PBEsol": 5.0, "rev-vdW-DF2": 5.0}, "clean_slab_in_r²SCAN+rVV10": {"work_function_eV": 4.27}, "other_runs": "Those of the lone adatom, the clean slab and the other references are in this pair's record of two atoms, and each smaller cluster's in its own.", "run_times": ["relaxations with a learned potential, and not DFT, 5 runs (56 atoms): 1 to 30 s each on one shared H100.", "search for a cluster's structures on the learned potential PET-MAD-S v1.6.0 (56 atoms): 623 s on 8 vCPUs (AMD EPYC).", "search for a cluster's structures on the learned potential PET-OMat-S v1.0.0 (56 atoms): 380 s on 8 vCPUs (AMD EPYC).", "r²SCAN+rVV10 points of a first look at a cluster, in the DFT code, 6 runs (56 atoms): 105 to 582 s each on 8 vCPUs (AMD EPYC, AMD EPYC 9755, Intel Xeon).", "r²SCAN+rVV10 points of a first look at a cluster (first steps chosen on PET-MAD-S v1.6.0, corrected to them), in the DFT code, 6 runs (56 atoms): 133 to 479 s each on 8 vCPUs (AMD EPYC, Intel Xeon).", "r²SCAN+rVV10 points of a first look at a cluster (first steps chosen on PET-OMat-S v1.0.0, corrected to them), in the DFT code, 8 runs (56 atoms): 100 to 270 s each on 8 vCPUs (AMD EPYC, AMD EPYC 9755, Intel Xeon).", "r²SCAN+rVV10 points that relax a cluster, in the DFT code, 5 runs (56 atoms): 147 to 386 s each on 8 vCPUs (AMD EPYC, AMD EPYC 9755, Intel Xeon).", "r²SCAN+rVV10 points that relax a cluster (first steps chosen on PET-OMat-S v1.0.0, corrected to them), in the DFT code, 5 runs (56 atoms): 143 to 1,320 s each on 8 vCPUs (AMD EPYC, AMD EPYC 9755, Intel Xeon).", "r²SCAN+rVV10 points that relax a cluster, with the search for lower states, in the DFT code, 6 runs (56 atoms): 292 to 2,477 s each on 16 vCPUs (AMD EPYC, AMD EPYC 9R45, Intel Xeon).", "r²SCAN+rVV10 points that relax a cluster, with the search for lower states (first steps chosen on PET-OMat-S v1.0.0, corrected to them), in the DFT code, 3 runs (56 atoms): 1,355 to 4,562 s each on 16 vCPUs (AMD EPYC, Intel Xeon).", "r²SCAN+rVV10 points that relax a cluster (first steps chosen on PET-MAD-S v1.6.0, corrected to them), in the DFT code (56 atoms): 1,231 s on 8 vCPUs (AMD EPYC 9755).", "r²SCAN+rVV10 points that relax a cluster, with the search for lower states (first steps chosen on PET-MAD-S v1.6.0, corrected to them), in the DFT code (56 atoms): 1,706 s on 16 vCPUs (AMD EPYC).", "PBEsol points that relax a cluster, with the search for lower states (first steps chosen on PET-OMat-S v1.0.0, corrected to them), in the DFT code, 2 runs (56 atoms): 749 to 919 s each on 16 vCPUs (Intel Xeon).", "PBEsol points that relax a cluster, with the search for lower states, in the DFT code (56 atoms): 308 s on 16 vCPUs (Intel Xeon).", "rev-vdW-DF2 points that relax a cluster, with the search for lower states (first steps chosen on PET-OMat-S v1.0.0, corrected to them), in the DFT code, 2 runs (56 atoms): 403 to 1,560 s each on 16 vCPUs (Intel Xeon).", "rev-vdW-DF2 points that relax a cluster, with the search for lower states, in the DFT code (56 atoms): 1,149 s on 16 vCPUs (Intel Xeon).", "r²SCAN+rVV10 single points of a cluster lifted off its slab, with the search for lower states, in the DFT code, 2 runs (6 atoms): 366 to 1,064 s each on 8 vCPUs (AMD EPYC 9755, Intel Xeon)."]}